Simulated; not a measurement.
{"material": "P6₃/mmc AuSn(10-10) on I-42d ZnSiAs₂(100)", "family": "metals on semiconductors and insulators", "design": {"substrate": "ZnSiAs2", "film": "AuSn", "fit": 1}, "method": "One abrupt interface between two stoichiometric slabs in vacuum, at 0 K, with the film strained to the substrate. Indices are on the axes of each space group's standard setting. Each crystal was relaxed beforehand in r²SCAN+rVV10 in VASP. The learned potential PET-MAD ranked its faces and endings, and with D3 chose the arrangement, and but for magnetic metals and some other magnets set the film's thinning and inner displacements and each slab's far face, which DFT holds as they are. r²SCAN+rVV10 in our DFT code (PAW, 480 eV, dipole correction) relaxed up to 6 Å on each side of the interface, and the same atoms of each slab alone, for up to three pairs of endings. The values are those of the pair with the highest work of separation less the cost of its two cuts, which is the potential's less what the bare slabs gain in DFT. Band edges are those of the unstrained bulk crystals in HSE06, plus any spin–orbit shift from r²SCAN in VASP, lined up by the atoms' potentials in each slab's middle, and followed to the interface along any field there.", "check_against_measurements": {"summary": "The barriers were compared with published measurements on 249 pairs, whatever face was measured and with a pair's two barriers related by its measured gap, and were 0.45 eV off for electrons and 0.53 for holes (root mean square), with the largest misses on wide gaps. Their differences between two substrates under one metal beat predicting none, though for electrons only narrowly without the gaps of over 5 eV, but those between two metals on one substrate didn't: they were 0.44 eV off against 0.38, though 70% of those measured at 0.2 eV or more had the right sign. The works were compared with those of 62 pairs, mostly from liquid drops on ceramics or glass and then raised by 28% (the median by which the solid metals' calculated surface energies exceed their liquids' measured surface tensions), and were 0.76 J/m² too high on average, most of all on nitrides, SiC and diamond, and their differences were worse than predicting none (1.04 against 0.54 J/m²). The dipole is unchecked. Where two metals' barriers were calculated to differ by 0.65 eV or more, the measured difference was typically a third of that, so a ranking of metals is the calculation's, and may not hold in real contacts. The 25 electron barriers that were calculated at 0.6 eV or less, with 1.5 eV or more for holes, were 0.5 eV too low on average. About a fifth of the library was added after this comparison: most of its magnets, ordered alloys and semimetals, every crystal of over 24 atoms, and those with Pr, Nd or a noble gas. Eleven electron barriers with those metals, seven of them Cr's, were then 0.77 eV off, or 0.43 without Cr on BN, which was 2.2 eV too low. Three more were stopped unfinished.", "properties": {"electron barrier": {"bar": "missed, with an error in a change of substrate of 0.63 eV, against a bar of 0.40 and 1.31 for predicting no change", "least_change_taken_as_resolved": "0.65 eV"}, "hole barrier": {"bar": "missed, with an error in a change of substrate of 0.80 eV, against a bar of 0.40 and 1.71 for predicting no change", "least_change_taken_as_resolved": "0.8 eV"}}, "failed": {"a barrier's change between two metals on one substrate": "an error of 0.44 eV, against a bar of 0.40 and 0.38 for predicting no change", "work of separation": "an error in a change of 1.04 J/m², against a bar of 0.45 and 0.54 for predicting no change"}}, "warnings": ["Nothing tests how far the two crystals would react in time, or whether this interface could be grown. Other faces, endings or oxygen contents can give very different values."], "caution": "Some of these results are doubtful; see the notes after them.", "substrate": {"formula": "ZnSiAs2", "space_group": "I-42d", "lattice_lengths_A": [5.592, 5.592, 10.902], "face": "(100)", "cells_in_the_ending": 1, "outer_planes_before_relaxing": "As₂, Zn₂Si₂ at 1.4 Å, As₄ at 2.8 Å (the cut goes through a plane of As₄, and leaves it partly filled, with As₂)", "on_the_relaxed_bare_face": "each element's outermost atom lies at a depth of 0.0 Å for As, 1.5 Å for Si and 1.6 Å for Zn", "hse06_gap_eV": 1.69, "r2scan_rvv10_gap_without_spin_orbit_coupling_eV": 1.37, "spin_orbit_coupling_included": true, "bare_ionisation_energy_eV": 5.29, "bare_electron_affinity_eV": 3.59}, "film": {"formula": "AuSn", "space_group": "P6_3/mmc", "lattice_lengths_A": [4.334, 4.334, 5.586], "face": "(10-10)", "cells_in_the_ending": 1, "outer_planes_before_relaxing": "Sn, Au₂ at 1.3 Å, Sn at 2.5 Å", "on_the_relaxed_bare_face": "each element's outermost atom lies at a depth of 0.0 Å for Sn and 1.1 Å for Au", "note": "The lattice lengths are the unstrained crystal's, and the bare levels the strained film's.", "bare_work_function_eV": 4.37}, "fit": "5 cells of AuSn(10-10) on 2 of ZnSiAs₂(100), with [0001] along [010], in 121.9 Å² and 208 atoms; the film is strained by +0.6% and +0.1% in the plane and −0.5% along its normal", "values": {"electron_barrier_eV": 1.32, "hole_barrier_eV": 0.37, "work_of_separation_J_per_m2": 0.79, "shortest_distance_across_A": 2.56, "interface_dipole_eV": -0.54}, "standard_errors": {}, "definitions": {"electron_barrier_eV": "The substrate's conduction edge less the Fermi level.", "hole_barrier_eV": "The Fermi level less the substrate's valence edge.", "work_of_separation_J_per_m2": "The energy to part the interface into two relaxed slabs, with the film still strained.", "shortest_distance_across_A": "The shortest distance between an atom of the substrate and one of the film.", "interface_dipole_eV": "How far joining raises the film's levels against the substrate's, from where a common vacuum level puts them."}, "search": ["the learned potential PET-MAD, with D3's dispersion, relaxed 32 placings, and has a work of separation of 0.89 J/m² for this one", "ZnSiAs₂ ends, before relaxing and in one cell of its face, in As₂, Zn₂Si₂ at 1.4 Å, As₄ at 2.8 Å (the cut goes through a plane of As₄, and leaves it partly filled, with As₂)", "AuSn ends, before relaxing and in one cell of its face, in Sn, Au₂ at 1.3 Å, Sn at 2.5 Å"], "other_endings": [], "bonding": "shortest distance across 2.56 Å (Au–Zn, the film's atom first); contacts within 1.17 times their covalent radii and 0.7 Å of both atoms' shortest: Au–Zn 1.6 per nm² at 2.56–2.63 Å, Au–As 2.5 per nm² at 2.57–2.85 Å, Sn–As 3.3 per nm² at 2.61–2.76 Å, Sn–Si 0.8 per nm² at 2.63 Å, Sn–Zn 1.6 per nm² at 2.70–3.03 Å", "structure": {"cell_A": [[5.592, 0.0, 0.0], [0.0, 21.804, 0.0], [0.0, 0.0, 50.4]], "symbols": "As As Zn Zn Si Si As As As As Zn Zn Si Si As As As As Zn Zn Si Si As As As As Zn Zn Si Si As As As As Zn Zn Si Si As As As As Zn Zn Si Si As As As As Zn Zn Si Si As As As As Zn Zn Si Si As As As As Zn Zn Si Si As As As As Zn Zn Si Si As As As As Zn Zn Si Si As As As As Zn Zn Si Si As As As As Zn Zn Si Si As As As As Zn Zn Si Si As As As As Zn Zn Si Si As As As As Zn Zn Si Si As As Sn Au Au Sn Sn Au Au Sn Sn Au Au Sn Sn Au Au Sn Sn Au Au Sn Sn Au Au Sn Sn Au Au Sn Sn Au Au Sn Sn Au Au Sn Sn Au Au Sn Sn Au Au Sn Sn Au Au Sn Sn Au Au Sn Sn Au Au Sn Sn Au Au Sn Sn Au Au Sn Sn Au Au Sn Sn Au Au Sn Sn Au Au Sn Sn Au Au Sn", "substrate_atoms": 128, "positions_from_the_learned_potential_A": [[1.09, 0.59, 6.77], [4.82, 9.71, 6.92], [2.11, 6.35, 8.56], [0.36, 2.21, 8.43], [2.85, 10.7, 8.25], [0.4, 8.13, 8.4], [1.54, 9.56, 9.84], [4.31, 6.88, 9.57], [4.02, 1.4, 9.58], [1.39, 4.14, 9.59], [5.53, 10.97, 11.03], [2.88, 8.11, 11.13], [5.54, 5.44, 10.99], [2.77, 2.78, 11.02], [4.19, 4.09, 12.37], [1.47, 1.36, 12.44], [1.33, 6.81, 12.44], [4.19, 9.54, 12.51], [2.8, 5.45, 13.83], [5.59, 2.73, 13.83], [2.8, 10.9, 13.83], [5.59, 8.18, 13.83], [1.4, 9.54, 15.16], [4.26, 6.81, 15.23], [4.12, 1.36, 15.23], [1.4, 4.09, 15.3], [5.59, 10.9, 16.63], [2.8, 8.18, 16.63], [5.59, 5.45, 16.63], [2.8, 2.73, 16.63], [4.19, 4.09, 17.96], [1.47, 1.36, 18.03], [1.33, 6.81, 18.03], [4.19, 9.54, 18.1], [2.8, 5.45, 19.43], [5.59, 2.73, 19.43], [2.8, 10.9, 19.43], [5.59, 8.18, 19.43], [1.4, 9.54, 20.75], [4.26, 6.81, 20.82], [4.12, 1.36, 20.82], [1.4, 4.09, 20.89], [5.59, 10.9, 22.22], [2.8, 8.18, 22.22], [5.59, 5.45, 22.22], [2.8, 2.73, 22.22], [4.21, 4.07, 23.57], [1.49, 1.34, 23.65], [1.33, 6.84, 23.6], [4.2, 9.52, 23.63], [2.86, 5.54, 24.96], [0.0, 2.67, 25.06], [2.81, 10.86, 24.98], [0.07, 8.28, 25.0], [1.25, 9.79, 26.36], [4.28, 6.94, 26.37], [4.16, 1.29, 26.54], [1.43, 4.15, 26.37], [5.55, 21.74, 28.14], [2.76, 8.38, 27.63], [0.07, 5.57, 27.71], [2.82, 2.83, 27.75], [4.49, 3.97, 28.99], [1.28, 7.04, 29.05], [1.09, 11.49, 6.77], [4.82, 20.61, 6.92], [2.11, 17.26, 8.56], [0.36, 13.11, 8.43], [2.85, 21.61, 8.25], [0.4, 19.03, 8.4], [1.54, 20.46, 9.84], [4.31, 17.78, 9.57], [4.02, 12.3, 9.58], [1.39, 15.04, 9.59], [5.53, 0.07, 11.03], [2.88, 19.01, 11.13], [5.54, 16.34, 10.99], [2.77, 13.68, 11.02], [4.19, 14.99, 12.37], [1.47, 12.26, 12.44], [1.33, 17.72, 12.44], [4.19, 20.44, 12.51], [2.8, 16.35, 13.83], [5.59, 13.63, 13.83], [2.8, 21.8, 13.83], [5.59, 19.08, 13.83], [1.4, 20.44, 15.16], [4.26, 17.72, 15.23], [4.12, 12.26, 15.23], [1.4, 14.99, 15.3], [5.59, 21.8, 16.63], [2.8, 19.08, 16.63], [5.59, 16.35, 16.63], [2.8, 13.63, 16.63], [4.19, 14.99, 17.96], [1.47, 12.26, 18.03], [1.33, 17.72, 18.03], [4.19, 20.44, 18.1], [2.8, 16.35, 19.43], [5.59, 13.63, 19.43], [2.8, 21.8, 19.43], [5.59, 19.08, 19.43], [1.4, 20.44, 20.75], [4.26, 17.72, 20.82], [4.12, 12.26, 20.82], [1.4, 14.99, 20.89], [5.59, 21.8, 22.22], [2.8, 19.08, 22.22], [5.59, 16.35, 22.22], [2.8, 13.63, 22.22], [4.22, 14.95, 23.54], [1.47, 12.25, 23.6], [1.29, 17.77, 23.59], [4.18, 20.45, 23.7], [2.79, 16.37, 24.84], [5.5, 13.48, 25.06], [2.81, 21.79, 25.08], [5.58, 19.11, 25.05], [1.36, 20.47, 26.45], [4.2, 17.67, 26.32], [4.13, 12.02, 26.51], [1.4, 15.01, 26.25], [0.71, 12.9, 29.05], [2.65, 18.87, 27.77], [5.57, 16.28, 27.63], [2.58, 13.45, 27.55], [4.39, 14.52, 28.7], [0.96, 17.74, 29.15], [5.46, 3.62, 43.63], [4.05, 5.8, 42.5], [1.27, 5.8, 42.5], [2.66, 7.98, 41.41], [5.46, 5.79, 40.01], [4.06, 3.61, 38.87], [1.26, 3.61, 38.87], [2.66, 5.79, 37.64], [5.46, 3.61, 36.37], [4.05, 5.79, 35.13], [1.26, 5.8, 35.21], [2.57, 7.99, 33.98], [5.47, 5.77, 32.73], [3.86, 3.08, 31.63], [1.07, 3.68, 31.55], [2.88, 5.57, 30.51], [5.46, 7.98, 43.63], [4.05, 10.16, 42.5], [1.27, 10.16, 42.5], [2.66, 12.34, 41.41], [5.46, 10.15, 40.01], [4.06, 7.97, 38.87], [1.26, 7.97, 38.87], [2.66, 10.15, 37.64], [5.46, 7.97, 36.37], [4.04, 10.17, 35.11], [1.24, 10.17, 35.2], [2.64, 12.31, 33.89], [5.45, 10.15, 32.63], [4.11, 7.86, 31.55], [1.3, 8.16, 31.49], [3.19, 10.03, 30.02], [5.46, 12.34, 43.63], [4.05, 14.52, 42.5], [1.27, 14.52, 42.5], [2.66, 16.7, 41.41], [5.46, 14.51, 40.01], [4.06, 12.33, 38.87], [1.26, 12.33, 38.87], [2.66, 14.51, 37.64], [5.46, 12.33, 36.37], [4.01, 14.48, 35.15], [1.22, 14.49, 35.15], [2.61, 16.71, 34.02], [5.39, 14.67, 32.66], [4.44, 12.35, 31.3], [1.61, 11.93, 31.28], [2.83, 14.61, 30.83], [5.46, 16.7, 43.63], [4.05, 18.88, 42.5], [1.27, 18.88, 42.5], [2.66, 21.06, 41.41], [5.46, 18.87, 40.01], [4.06, 16.69, 38.87], [1.26, 16.69, 38.87], [2.66, 18.87, 37.64], [5.46, 16.69, 36.37], [4.17, 18.88, 34.96], [1.36, 18.96, 35.24], [2.82, 21.08, 33.82], [0.29, 19.19, 32.6], [4.17, 17.19, 31.75], [1.4, 16.81, 31.52], [4.33, 19.27, 29.8], [5.46, 21.06, 43.63], [4.05, 1.44, 42.5], [1.27, 1.44, 42.5], [2.66, 3.62, 41.41], [5.46, 1.43, 40.01], [4.06, 21.05, 38.87], [1.26, 21.05, 38.87], [2.66, 1.43, 37.64], [5.46, 21.05, 36.37], [4.1, 1.43, 35.24], [1.31, 1.35, 35.14], [2.66, 3.57, 34.05], [5.51, 1.23, 32.7], [3.39, 21.72, 31.22], [0.59, 21.16, 30.6], [1.81, 1.67, 29.85]], "relaxed_positions_A": [[1.09, 0.59, 6.77], [4.82, 9.71, 6.92], [2.11, 6.35, 8.56], [0.36, 2.21, 8.43], [2.85, 10.7, 8.25], [0.4, 8.13, 8.4], [1.54, 9.56, 9.84], [4.31, 6.88, 9.57], [4.02, 1.4, 9.58], [1.39, 4.14, 9.59], [5.53, 10.97, 11.03], [2.88, 8.11, 11.13], [5.54, 5.44, 10.99], [2.77, 2.78, 11.02], [4.19, 4.09, 12.37], [1.47, 1.36, 12.44], [1.33, 6.81, 12.44], [4.19, 9.54, 12.51], [2.8, 5.45, 13.83], [5.59, 2.73, 13.83], [2.8, 10.9, 13.83], [5.59, 8.18, 13.83], [1.4, 9.54, 15.16], [4.26, 6.81, 15.23], [4.12, 1.36, 15.23], [1.4, 4.09, 15.3], [5.59, 10.9, 16.63], [2.8, 8.18, 16.63], [5.59, 5.45, 16.63], [2.8, 2.73, 16.63], [4.19, 4.09, 17.96], [1.47, 1.36, 18.03], [1.33, 6.81, 18.03], [4.19, 9.54, 18.1], [2.8, 5.45, 19.43], [5.59, 2.73, 19.43], [2.8, 10.9, 19.43], [5.59, 8.18, 19.43], [1.4, 9.54, 20.75], [4.26, 6.81, 20.82], [4.12, 1.36, 20.82], [1.4, 4.09, 20.89], [5.59, 10.9, 22.22], [2.8, 8.18, 22.22], [5.59, 5.45, 22.22], [2.8, 2.73, 22.22], [4.22, 4.06, 23.56], [1.49, 1.34, 23.65], [1.33, 6.84, 23.6], [4.2, 9.52, 23.64], [2.85, 5.52, 24.95], [0.0, 2.67, 25.05], [2.82, 10.86, 24.99], [0.07, 8.27, 24.99], [1.24, 9.79, 26.36], [4.32, 6.9, 26.36], [4.17, 1.29, 26.55], [1.44, 4.14, 26.37], [5.52, 21.76, 28.17], [2.68, 8.24, 27.48], [0.09, 5.54, 27.72], [2.84, 2.84, 27.74], [4.52, 3.93, 29.0], [1.31, 7.02, 29.06], [1.09, 11.49, 6.77], [4.82, 20.61, 6.92], [2.11, 17.26, 8.56], [0.36, 13.11, 8.43], [2.85, 21.61, 8.25], [0.4, 19.03, 8.4], [1.54, 20.46, 9.84], [4.31, 17.78, 9.57], [4.02, 12.3, 9.58], [1.39, 15.04, 9.59], [5.53, 0.07, 11.03], [2.88, 19.01, 11.13], [5.54, 16.34, 10.99], [2.77, 13.68, 11.02], [4.19, 14.99, 12.37], [1.47, 12.26, 12.44], [1.33, 17.72, 12.44], [4.19, 20.44, 12.51], [2.8, 16.35, 13.83], [5.59, 13.63, 13.83], [2.8, 21.8, 13.83], [5.59, 19.08, 13.83], [1.4, 20.44, 15.16], [4.26, 17.72, 15.23], [4.12, 12.26, 15.23], [1.4, 14.99, 15.3], [5.59, 21.8, 16.63], [2.8, 19.08, 16.63], [5.59, 16.35, 16.63], [2.8, 13.63, 16.63], [4.19, 14.99, 17.96], [1.47, 12.26, 18.03], [1.33, 17.72, 18.03], [4.19, 20.44, 18.1], [2.8, 16.35, 19.43], [5.59, 13.63, 19.43], [2.8, 21.8, 19.43], [5.59, 19.08, 19.43], [1.4, 20.44, 20.75], [4.26, 17.72, 20.82], [4.12, 12.26, 20.82], [1.4, 14.99, 20.89], [5.59, 21.8, 22.22], [2.8, 19.08, 22.22], [5.59, 16.35, 22.22], [2.8, 13.63, 22.22], [4.22, 14.95, 23.54], [1.48, 12.25, 23.61], [1.29, 17.78, 23.6], [4.18, 20.46, 23.72], [2.8, 16.38, 24.84], [5.49, 13.46, 25.06], [2.8, 21.79, 25.09], [5.57, 19.12, 25.06], [1.35, 20.48, 26.48], [4.2, 17.69, 26.33], [4.14, 12.02, 26.54], [1.39, 15.02, 26.23], [0.71, 12.94, 29.02], [2.66, 18.89, 27.78], [5.59, 16.3, 27.62], [2.6, 13.48, 27.55], [4.4, 14.56, 28.71], [0.98, 17.74, 29.17], [5.46, 3.62, 43.65], [4.05, 5.8, 42.52], [1.27, 5.8, 42.52], [2.67, 7.98, 41.43], [5.46, 5.8, 40.03], [4.06, 3.62, 38.89], [1.27, 3.62, 38.89], [2.66, 5.8, 37.66], [5.46, 3.62, 36.39], [4.06, 5.85, 35.11], [1.27, 5.77, 35.25], [2.51, 7.99, 33.94], [5.54, 5.82, 32.75], [3.88, 3.02, 31.62], [1.08, 3.69, 31.56], [2.9, 5.53, 30.5], [5.46, 7.99, 43.65], [4.05, 10.16, 42.52], [1.27, 10.17, 42.52], [2.67, 12.34, 41.43], [5.46, 10.16, 40.03], [4.06, 7.98, 38.89], [1.27, 7.98, 38.89], [2.66, 10.16, 37.66], [5.46, 7.98, 36.39], [4.01, 10.16, 35.16], [1.22, 10.16, 35.2], [2.58, 12.32, 33.94], [5.4, 10.12, 32.68], [4.02, 7.81, 31.6], [1.19, 8.19, 31.42], [3.0, 10.09, 30.18], [5.46, 12.35, 43.65], [4.05, 14.52, 42.52], [1.27, 14.53, 42.52], [2.67, 16.7, 41.43], [5.46, 14.52, 40.03], [4.06, 12.34, 38.89], [1.27, 12.34, 38.89], [2.66, 14.52, 37.66], [5.46, 12.34, 36.39], [4.04, 14.48, 35.14], [1.25, 14.52, 35.18], [2.62, 16.73, 34.04], [5.49, 14.61, 32.68], [4.22, 12.33, 31.57], [1.39, 12.07, 31.33], [2.87, 14.64, 30.84], [5.46, 16.71, 43.65], [4.05, 18.88, 42.52], [1.27, 18.89, 42.52], [2.67, 21.07, 41.43], [5.46, 18.88, 40.03], [4.06, 16.7, 38.89], [1.27, 16.7, 38.89], [2.66, 18.88, 37.66], [5.46, 16.7, 36.39], [4.21, 18.89, 34.98], [1.41, 19.02, 35.23], [2.86, 21.08, 33.75], [0.32, 19.13, 32.61], [4.2, 17.1, 31.78], [1.4, 16.77, 31.51], [4.35, 19.23, 29.86], [5.46, 21.07, 43.65], [4.05, 1.44, 42.52], [1.27, 1.44, 42.52], [2.67, 3.62, 41.43], [5.46, 1.44, 40.03], [4.06, 21.06, 38.89], [1.27, 21.06, 38.89], [2.66, 1.44, 37.66], [5.46, 21.06, 36.39], [4.12, 1.43, 35.24], [1.34, 1.36, 35.12], [2.72, 3.59, 34.03], [5.55, 1.21, 32.7], [3.43, 21.72, 31.12], [0.63, 21.14, 30.63], [1.78, 1.68, 29.84]], "largest_force_eV_per_A": 0.048}, "notes_on_the_results": {"known_limit": "Against measurements of liquid metals on crystals with a gap, this method's works of separation did worse than predicting no change. They are those of ideal, clean faces, and can be many times the measured ones, above all on diamond, SiC and nitrides. Our DFT code often warns that a k-mesh, which is shifted off Γ, lacks the crystal's symmetry. For 107 bulk crystals with that warning, the HSE06 gaps were within 0.1 eV of VASP's. Its effect on the slabs is untested. ", "warnings": ["ZnSiAs₂'s bare levels, and so the dipole, are those of its partly filled plane, and may be far from a real surface's. So may the line-up, where the crystals hardly bond.", "The joined cell has rearranged, moving an atom of Zn in ZnSiAs₂ by 2.5 Å and an atom of Sn in AuSn by 1.8 Å, and another search could end elsewhere.", "The crystals have begun to react or mix, and the values include that. These atoms have lost at least half of their shortest bonds to their own crystal, and are bonded to the other: 1 Zn of ZnSiAs₂ (from As to Au)."]}, "run_times": ["structure search with the learned potential PET-MAD and D3 (208 atoms): 897 s on 16 vCPUs (AMD EPYC).", "r²SCAN+rVV10 potentials and edges of a bulk crystal in our DFT code (8 atoms): 8 s on 16 vCPUs (AMD EPYC).", "HSE06 band edges of a bulk crystal in our DFT code (8 atoms): 18 s on 16 vCPUs (Intel Xeon).", "r²SCAN+rVV10 relaxation of a slab in our DFT code (208 atoms): 848 s on 60 vCPUs (AMD EPYC).", "r²SCAN+rVV10 single point of a slab in our DFT code (208 atoms): 407 s on 60 vCPUs (AMD EPYC).", "r²SCAN+rVV10 relaxation of a slab in our DFT code, 2 runs (80 to 128 atoms): 139 to 598 s each on 16 vCPUs (AMD EPYC, Intel Xeon).", "r²SCAN+rVV10 single point of a slab in our DFT code, 2 runs (80 to 128 atoms): 211 to 258 s each on 16 vCPUs (AMD EPYC, Intel Xeon)."]}